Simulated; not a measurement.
{"material": "Fm-3m ZrN(100) on P2₁/c HfO₂(11-1)", "family": "metals on semiconductors and insulators", "design": {"substrate": "HfO2", "film": "ZrN", "fit": 1}, "method": "One abrupt interface between two stoichiometric slabs in vacuum, at 0 K, with the film strained to the substrate. Indices are on the axes of each space group's standard setting. Each crystal was relaxed beforehand in r²SCAN+rVV10 in VASP. The learned potential PET-MAD ranked its faces and endings, and with D3 chose the arrangement, and but for magnetic metals and some other magnets set the film's thinning and inner displacements and each slab's far face, which DFT holds as they are. r²SCAN+rVV10 in our DFT code (PAW, 480 eV, dipole correction) relaxed up to 6 Å on each side of the interface, and the same atoms of each slab alone, for up to three pairs of endings. The values are those of the pair with the highest work of separation less the cost of its two cuts, which is the potential's less what the bare slabs gain in DFT. Band edges are those of the unstrained bulk crystals in HSE06, plus any spin–orbit shift from r²SCAN in VASP, lined up by the atoms' potentials in each slab's middle, and followed to the interface along any field there.", "check_against_measurements": {"summary": "The barriers were compared with published measurements on 249 pairs, whatever face was measured and with a pair's two barriers related by its measured gap, and were 0.45 eV off for electrons and 0.53 for holes (root mean square), with the largest misses on wide gaps. Their differences between two substrates under one metal beat predicting none, though for electrons only narrowly without the gaps of over 5 eV, but those between two metals on one substrate didn't: they were 0.44 eV off against 0.38, though 70% of those measured at 0.2 eV or more had the right sign. The works were compared with those of 62 pairs, mostly from liquid drops on ceramics or glass and then raised by 28% (the median by which the solid metals' calculated surface energies exceed their liquids' measured surface tensions), and were 0.76 J/m² too high on average, most of all on nitrides, SiC and diamond, and their differences were worse than predicting none (1.04 against 0.54 J/m²). The dipole is unchecked. Where two metals' barriers were calculated to differ by 0.65 eV or more, the measured difference was typically a third of that, so a ranking of metals is the calculation's, and may not hold in real contacts. The 25 electron barriers that were calculated at 0.6 eV or less, with 1.5 eV or more for holes, were 0.5 eV too low on average. About a fifth of the library was added after this comparison: most of its magnets, ordered alloys and semimetals, every crystal of over 24 atoms, and those with Pr, Nd or a noble gas. Eleven electron barriers with those metals, seven of them Cr's, were then 0.77 eV off, or 0.43 without Cr on BN, which was 2.2 eV too low. Three more were stopped unfinished.", "properties": {"electron barrier": {"bar": "missed, with an error in a change of substrate of 0.63 eV, against a bar of 0.40 and 1.31 for predicting no change", "least_change_taken_as_resolved": "0.65 eV"}, "hole barrier": {"bar": "missed, with an error in a change of substrate of 0.80 eV, against a bar of 0.40 and 1.71 for predicting no change", "least_change_taken_as_resolved": "0.8 eV"}}, "failed": {"a barrier's change between two metals on one substrate": "an error of 0.44 eV, against a bar of 0.40 and 0.38 for predicting no change", "work of separation": "an error in a change of 1.04 J/m², against a bar of 0.45 and 0.54 for predicting no change"}}, "known_limit": "Against measurements of liquid metals on crystals with a gap, this method's works of separation did worse than predicting no change. They are those of ideal, clean faces, and can be many times the measured ones, above all on diamond, SiC and nitrides.", "warnings": ["Nothing tests how far the two crystals would react in time, or whether this interface could be grown. Other faces, endings or oxygen contents can give very different values."], "substrate": {"formula": "HfO2", "space_group": "P2_1/c", "lattice_lengths_A": [5.093, 5.17, 5.267], "face": "(11-1)", "cells_in_the_ending": 1, "outer_planes_before_relaxing": "O, O₂ at 0.5 Å, Hf₂O at 1.0 Å, Hf₂O at 1.4 Å", "on_the_relaxed_bare_face": "each element's outermost atom lies at a depth of 0.0 Å for O and 0.9 Å for Hf", "hse06_gap_eV": 5.67, "r2scan_rvv10_gap_without_spin_orbit_coupling_eV": 4.57, "spin_orbit_coupling_included": true, "bare_ionisation_energy_eV": 7.94, "bare_electron_affinity_eV": 2.28}, "film": {"formula": "ZrN", "space_group": "Fm-3m", "lattice_lengths_A": [4.58, 4.58, 4.58], "face": "(100)", "cells_in_the_ending": 1, "outer_planes_before_relaxing": "ZrN, ZrN at 2.3 Å", "on_the_relaxed_bare_face": "each element's outermost atom lies at a depth of 0.0 Å for N and 0.2 Å for Zr", "note": "The lattice lengths are the unstrained crystal's, and the bare levels the strained film's.", "bare_work_function_eV": 2.24}, "fit": "4 cells of ZrN(100) on 1 of HfO₂(11-1), with [01-1] along [101], in 43.6 Å² and 120 atoms; the film is strained by +3.8% and +0.1% in the plane and −0.4% along its normal", "values": {"electron_barrier_eV": 0.7, "hole_barrier_eV": 4.96, "work_of_separation_J_per_m2": 1.34, "shortest_distance_across_A": 2.1, "interface_dipole_eV": -0.73}, "standard_errors": {}, "definitions": {"electron_barrier_eV": "The substrate's conduction edge less the Fermi level.", "hole_barrier_eV": "The Fermi level less the substrate's valence edge.", "work_of_separation_J_per_m2": "The energy to part the interface into two relaxed slabs, with the film still strained.", "shortest_distance_across_A": "The shortest distance between an atom of the substrate and one of the film.", "interface_dipole_eV": "How far joining raises the film's levels against the substrate's, from where a common vacuum level puts them."}, "search": ["the learned potential PET-MAD, with D3's dispersion, relaxed 32 placings, and has a work of separation of 1.50 J/m² for this one", "HfO₂ ends, before relaxing and in one cell of its face, in O, O₂ at 0.5 Å, Hf₂O at 1.0 Å, Hf₂O at 1.4 Å", "ZrN ends, before relaxing and in one cell of its face, in ZrN, ZrN at 2.3 Å"], "other_endings": [], "bonding": "shortest distance across 2.10 Å (Zr–O, the film's atom first); contacts within 1.17 times their covalent radii and 0.7 Å of both atoms' shortest: Zr–O 9.2 per nm² at 2.10–2.76 Å, N–Hf 2.3 per nm² at 2.32 Å, Zr–Hf 2.3 per nm² at 3.43 Å", "structure": {"cell_A": [[6.701, 0.0, 0.0], [3.217, 6.506, 0.0], [0.0, 0.0, 44.8]], "symbols": "O O O Hf O Hf Hf O Hf O O O O O O Hf O Hf Hf O Hf O O O O O O Hf O Hf Hf O Hf O O O O O O Hf O Hf Hf O Hf O O O O O O Hf O Hf Hf O Hf O O O O O O Hf O Hf Hf O Hf O O O Zr N Zr N Zr N Zr N Zr N Zr N Zr N Zr N Zr N Zr N Zr N Zr N Zr N Zr N Zr N Zr N Zr N Zr N Zr N Zr N Zr N Zr N Zr N Zr N", "substrate_atoms": 72, "positions_from_the_learned_potential_A": [[4.36, 2.14, 6.67], [1.39, 1.3, 7.11], [6.09, 4.48, 7.21], [6.1, 2.25, 7.56], [5.95, 0.16, 7.62], [4.46, 5.87, 7.84], [7.86, 5.16, 8.12], [3.08, 4.29, 7.78], [2.99, 2.24, 8.1], [3.2, 0.11, 8.62], [7.71, 3.19, 8.83], [4.91, 2.4, 9.16], [4.22, 6.13, 9.8], [8.16, 5.44, 10.18], [2.74, 2.02, 10.4], [6.17, 6.36, 10.72], [5.99, 4.32, 10.88], [7.93, 3.39, 10.96], [4.69, 2.76, 11.15], [6.63, 1.84, 11.26], [9.64, 6.34, 11.43], [3.19, 4.17, 11.73], [4.45, 0.74, 11.93], [4.88, 6.46, 12.31], [7.72, 3.81, 12.97], [4.93, 3.02, 13.35], [9.41, 6.12, 13.55], [2.96, 3.93, 13.86], [2.76, 1.91, 14.0], [4.7, 1.02, 14.12], [1.47, 0.35, 14.29], [6.62, 5.97, 14.41], [6.43, 3.94, 14.55], [6.67, 1.76, 14.86], [4.45, 4.85, 15.07], [8.36, 4.06, 15.44], [4.5, 1.42, 16.11], [1.71, 0.63, 16.48], [6.19, 3.72, 16.69], [6.44, 1.54, 17.0], [9.46, 6.02, 17.14], [4.7, 5.13, 17.26], [8.17, 4.46, 17.43], [3.4, 3.57, 17.55], [3.21, 1.55, 17.69], [6.67, 5.87, 18.0], [1.23, 2.46, 18.21], [5.15, 1.66, 18.58], [4.5, 5.53, 19.25], [8.39, 4.72, 19.66], [2.98, 1.31, 19.86], [6.44, 5.65, 20.11], [6.24, 3.65, 20.44], [1.47, 2.71, 20.39], [4.94, 2.07, 20.55], [6.84, 1.17, 20.62], [3.21, 5.65, 20.8], [3.43, 3.48, 21.17], [4.71, 0.05, 21.37], [5.13, 5.96, 21.74], [8.04, 2.74, 22.5], [5.08, 2.22, 22.75], [3.0, 5.36, 22.94], [3.26, 3.16, 23.29], [3.02, 1.14, 24.11], [4.91, 0.22, 23.43], [4.92, 6.03, 23.7], [6.84, 5.18, 23.6], [6.81, 3.11, 24.12], [6.56, 0.98, 24.45], [4.87, 4.1, 24.5], [2.0, 3.7, 24.75], [3.92, 2.72, 37.95], [5.63, 1.09, 38.13], [2.28, 1.09, 35.78], [3.92, 2.72, 35.82], [3.92, 2.72, 33.52], [2.21, 4.34, 33.52], [2.28, 1.09, 31.24], [3.92, 2.72, 31.24], [3.92, 2.7, 28.99], [2.29, 1.09, 28.92], [2.42, 1.09, 26.72], [3.93, 2.68, 26.78], [7.27, 2.72, 37.95], [2.28, 1.09, 38.13], [5.63, 1.09, 35.78], [7.27, 2.72, 35.82], [7.27, 2.72, 33.52], [5.56, 4.34, 33.52], [5.63, 1.09, 31.24], [7.27, 2.72, 31.24], [7.26, 2.72, 28.94], [5.64, 1.09, 28.94], [5.72, 1.05, 26.74], [7.12, 2.78, 26.58], [7.21, 5.97, 37.95], [2.22, 4.34, 38.13], [5.56, 4.34, 35.78], [7.21, 5.97, 35.82], [7.21, 5.97, 33.52], [2.28, 1.09, 33.52], [5.56, 4.34, 31.24], [7.21, 5.97, 31.24], [7.21, 5.97, 28.95], [5.56, 4.33, 28.96], [5.42, 4.35, 26.77], [7.24, 6.0, 26.62], [3.86, 5.97, 37.95], [5.57, 4.34, 38.13], [2.21, 4.34, 35.78], [3.86, 5.97, 35.82], [3.85, 5.97, 33.52], [5.63, 1.09, 33.52], [2.21, 4.34, 31.24], [3.85, 5.97, 31.24], [3.86, 5.98, 28.96], [2.21, 4.34, 28.95], [2.16, 4.38, 26.72], [3.88, 5.96, 26.64]], "relaxed_positions_A": [[4.36, 2.14, 6.67], [1.39, 1.3, 7.11], [6.09, 4.48, 7.21], [6.1, 2.25, 7.56], [5.95, 0.16, 7.62], [4.46, 5.87, 7.84], [7.86, 5.16, 8.12], [3.08, 4.29, 7.78], [2.99, 2.24, 8.1], [3.2, 0.11, 8.62], [7.71, 3.19, 8.83], [4.91, 2.4, 9.16], [4.22, 6.13, 9.8], [8.16, 5.44, 10.18], [2.74, 2.02, 10.4], [6.17, 6.36, 10.72], [5.99, 4.32, 10.88], [7.93, 3.39, 10.96], [4.69, 2.76, 11.15], [6.63, 1.84, 11.26], [9.64, 6.34, 11.43], [3.19, 4.17, 11.73], [4.45, 0.74, 11.93], [4.88, 6.46, 12.31], [7.72, 3.81, 12.97], [4.93, 3.02, 13.35], [9.41, 6.12, 13.55], [2.96, 3.93, 13.86], [2.76, 1.91, 14.0], [4.7, 1.02, 14.12], [1.47, 0.35, 14.29], [6.62, 5.97, 14.41], [6.43, 3.94, 14.55], [6.67, 1.76, 14.86], [4.45, 4.85, 15.07], [8.36, 4.06, 15.44], [4.5, 1.42, 16.11], [1.71, 0.63, 16.48], [6.19, 3.72, 16.69], [6.44, 1.54, 17.0], [9.46, 6.02, 17.14], [4.7, 5.13, 17.26], [8.17, 4.46, 17.43], [3.4, 3.57, 17.55], [3.21, 1.55, 17.69], [6.67, 5.87, 18.0], [1.23, 2.46, 18.21], [5.15, 1.66, 18.58], [4.5, 5.53, 19.25], [8.4, 4.73, 19.64], [2.98, 1.33, 19.84], [6.43, 5.65, 20.14], [6.25, 3.65, 20.39], [1.47, 2.72, 20.44], [4.95, 2.08, 20.58], [6.85, 1.17, 20.61], [3.21, 5.66, 20.82], [3.44, 3.48, 21.14], [4.71, 0.04, 21.36], [5.14, 5.95, 21.73], [8.05, 2.79, 22.48], [5.09, 2.22, 22.73], [3.01, 5.38, 22.91], [3.27, 3.18, 23.29], [3.03, 1.17, 24.03], [4.93, 0.23, 23.45], [4.92, 6.05, 23.73], [6.85, 5.21, 23.62], [6.84, 3.14, 24.19], [6.64, 0.99, 24.38], [4.86, 4.11, 24.47], [2.03, 3.75, 24.72], [3.86, 2.76, 37.91], [5.57, 1.13, 38.09], [2.22, 1.13, 35.74], [3.86, 2.76, 35.77], [3.86, 2.76, 33.48], [2.15, 4.39, 33.48], [2.22, 1.13, 31.2], [3.86, 2.76, 31.2], [3.87, 2.75, 28.96], [2.23, 1.14, 28.89], [2.34, 1.13, 26.71], [3.86, 2.74, 26.77], [7.21, 2.76, 37.91], [2.22, 1.13, 38.09], [5.57, 1.13, 35.74], [7.21, 2.76, 35.77], [7.21, 2.76, 33.48], [5.5, 4.39, 33.48], [5.57, 1.13, 31.2], [7.21, 2.76, 31.2], [7.2, 2.78, 28.92], [5.56, 1.14, 28.91], [5.66, 1.08, 26.73], [7.04, 2.83, 26.48], [7.14, 6.01, 37.91], [2.15, 4.39, 38.09], [5.5, 4.39, 35.74], [7.14, 6.01, 35.77], [7.14, 6.01, 33.48], [2.22, 1.13, 33.48], [5.5, 4.39, 31.2], [7.14, 6.01, 31.2], [7.14, 6.02, 28.92], [5.49, 4.39, 28.94], [5.36, 4.42, 26.74], [7.16, 6.05, 26.6], [3.79, 6.01, 37.91], [5.5, 4.39, 38.09], [2.15, 4.39, 35.74], [3.79, 6.01, 35.77], [3.79, 6.01, 33.48], [5.57, 1.13, 33.48], [2.15, 4.39, 31.2], [3.79, 6.01, 31.2], [3.79, 6.02, 28.94], [2.15, 4.39, 28.92], [2.1, 4.43, 26.71], [3.79, 6.0, 26.64]], "largest_force_eV_per_A": 0.07}, "run_times": ["structure search with the learned potential PET-MAD and D3 (120 atoms): 206 s on 16 vCPUs (AMD EPYC).", "r²SCAN+rVV10 potentials and edges of a bulk crystal in our DFT code (12 atoms): 13 s on 16 vCPUs (AMD EPYC).", "HSE06 band edges of a bulk crystal in our DFT code (12 atoms): 9 s on 16 vCPUs (AMD EPYC).", "r²SCAN+rVV10 relaxation of a slab in our DFT code, 3 runs (48 to 120 atoms): 37 to 1,181 s each on 16 vCPUs (AMD EPYC).", "r²SCAN+rVV10 single point of a slab in our DFT code, 3 runs (48 to 120 atoms): 82 to 422 s each on 16 vCPUs (AMD EPYC, Intel Xeon)."]}